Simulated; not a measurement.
{"formula": "In7S10", "space_group": "R32", "property": "phonon spectrum", "method": {"name": "harmonic phonons by finite displacements in r²SCAN+rVV10", "program": "The DFT code for the forces and phonopy 4.13 for the interpolation, with our own scripts for the force constants and sums", "known_error": "In our tests of r²SCAN on insulators without moments, the highest optical frequency at Γ, without any longitudinal shift, was typically 1.3% from the measured one (91 crystals) and the entropy at 298 K 1.2% (62), with nine in ten within about 6 and 4%, but one soft polar mode was 30% too low."}, "notes": ["The force constants are from frozen waves at 4 distinct wavevectors, on a superlattice that is at least 19 Å across.", "The LO–TO splitting is from Born charges and ε∞ found by perturbation theory with r²SCAN.", "The optical frequencies at Γ are without the shift of the longitudinal modes.", "The sums over the modes are given whether or not the crystal survives to each temperature, and leave out anharmonicity and thermal expansion.", "An instability between the calculated wavevectors could be missed, as could a weak one to a uniform strain.", "The Debye temperature is that of a Debye spectrum with the same mean frequency, and can lie far from the usual one, which rests on the sound waves.", "The dispersion's lines are in the reciprocal axes of the conventional cell, and run from Γ up to the wave that doubles the primitive cell. A point with * is interpolated, which is least sure for the lowest branches, and can make a real mode imaginary. At ζ = 0 the longitudinal modes have their shift for that direction. Only the lowest and the highest modes are listed, and … stands for the rest.", "Wavevectors q are in the reciprocal axes of the conventional cell.", "The remaining notes are on the crystal's structure and ground state.", "The gap in r²SCAN+rVV10 is typically 20 to 30% too narrow, by our tests."], "values": {"has_imaginary_modes": false, "highest_frequency_cm-1": 377, "optical_frequencies_at_gamma_cm-1": [41, 43, 44, 44, 47, 47, 52, 52, 54, 57, 57, 59, 61, 63, 64, 64, 69, 69, 72, 72, 73, 77, 77, 80, 80, 82, 87, 87, 92, 92, 92, 92, 99, 99, 104, 104, 105, 110, 110, 115, 117, 129, 131, 131, 178, 223, 229, 236, 236, 240, 240, 242, 243, 246, 246, 249, 249, 251, 253, 263, 263, 263, 266, 266, 268, 269, 281, 281, 289, 289, 292, 297, 297, 298, 299, 299, 305, 305, 306, 310, 310, 312, 313, 313, 318, 321, 321, 329, 329, 336, 336, 336, 337, 341, 346, 346, 365, 365, 373], "highest_longitudinal_frequency_at_gamma_cm-1": 377, "frequencies_at_zone_boundary_cm-1": {"q = (1/2, 0, 1/2)": [26, 29, 29, 35, 41, 43, 45, 46, 49, 49, 52, 53, 56, 56, 59, 60, 63, 63, 65, 68, 68, 69, 74, 74, 78, 78, 81, 82, 82, 85, 86, 87, 89, 91, 93, 96, 96, 102, 104, 106, 113, 113, 115, 118, 129, 131, 133, 178, 225, 229, 237, 238, 239, 240, 240, 242, 247, 248, 249, 250, 254, 254, 260, 263, 265, 266, 268, 270, 276, 281, 283, 289, 290, 294, 297, 297, 299, 300, 302, 302, 307, 308, 311, 312, 313, 313, 315, 317, 322, 326, 326, 332, 335, 336, 338, 340, 343, 344, 348, 366, 368, 374], "q = (0, 1/2, 1)": [27, 30, 33, 36, 41, 42, 45, 46, 50, 51, 54, 54, 55, 57, 58, 60, 60, 61, 65, 68, 69, 70, 72, 73, 74, 78, 81, 82, 83, 84, 86, 87, 88, 93, 94, 98, 101, 101, 103, 105, 109, 115, 116, 117, 130, 131, 132, 178, 226, 230, 237, 238, 239, 240, 240, 241, 245, 247, 248, 252, 253, 257, 258, 262, 262, 267, 269, 272, 274, 282, 284, 289, 290, 293, 294, 297, 300, 300, 302, 304, 306, 310, 311, 312, 313, 313, 316, 318, 319, 326, 328, 333, 333, 337, 337, 339, 340, 344, 350, 366, 370, 372], "q = (0, 0, 3/2)": [32, 32, 39, 39, 40, 45, 48, 48, 49, 49, 49, 49, 49, 54, 54, 56, 56, 56, 61, 71, 71, 73, 75, 76, 76, 80, 81, 81, 82, 87, 88, 88, 89, 93, 93, 96, 101, 101, 108, 110, 110, 110, 114, 114, 131, 131, 132, 180, 225, 231, 238, 238, 239, 239, 239, 239, 247, 247, 250, 250, 252, 260, 260, 260, 263, 267, 267, 274, 274, 275, 284, 289, 289, 293, 293, 299, 299, 299, 304, 304, 305, 309, 309, 312, 314, 317, 317, 318, 318, 320, 331, 331, 335, 335, 336, 337, 345, 345, 347, 366, 366, 374]}, "dispersion_cm-1": {"(ζ, 0, 0)": {"ζ = 0": [0, 0, 0, 41, 43, 44, 44, 47, 47, 52, 52, 54, 57, 57, 59, 61, 63, 64, "…", 346, 347, 365, 370, 373], "ζ = 3/4*": [29, 32, 35, 36, 39, 44, 44, 48, 49, 50, 52, 54, 54, 55, 57, "…", 346, 348, 366, 367, 374], "ζ = 3/2": [27, 30, 33, 36, 41, 42, 45, 46, 50, 51, 54, 54, 55, 57, 58, 60, "…", 344, 350, 366, 370, 372]}, "(ζ, ζ, 0)": {"ζ = 0": [0, 0, 0, 41, 43, 44, 44, 47, 47, 52, 52, 54, 57, 57, 59, 61, 63, 64, "…", 346, 347, 365, 370, 373], "ζ = 1/3*": [23, 26, 35, 37, 39, 42, 45, 45, 49, 52, 52, 54, 54, 56, 56, "…", 345, 349, 366, 371, 371], "ζ = 1/2": [27, 30, 33, 36, 41, 42, 45, 46, 50, 51, 54, 54, 55, 57, 58, 60, "…", 344, 350, 366, 370, 372]}, "(0, 0, ζ)": {"ζ = 0": [0, 0, 0, 43, 44, 44, 45, 47, 47, 52, 52, 56, 57, 57, 61, 61, 63, 64, 64, 69, 69, 72, 72, 74, "…", 341, 346, 346, 347, 365, 365, 377], "ζ = 3/4*": [26, 27, 36, 40, 41, 45, 47, 47, 49, 49, 54, 55, 55, 56, 57, "…", 347, 348, 365, 365, 376], "ζ = 3/2": [32, 32, 39, 39, 40, 45, 48, 48, 49, 49, 49, 49, 49, 54, 54, 56, 56, 56, 61, 71, 71, 73, 75, "…", 337, 345, 345, 347, 366, 366, 374]}}, "density_of_states": {"bin_width_cm-1": 20, "percent_of_modes": [0, 4, 11, 10, 10, 7, 3, 0, 1, 0, 0, 6, 9, 6, 8, 11, 7, 3, 3]}, "mean_frequency_cm-1": 191, "mean_frequency_by_element_cm-1": {"In": 122, "S": 240}, "debye_temperature_of_the_mean_frequency_K": 367, "widest_gap_cm-1": 45, "branch_groups": [{"branches": 44, "range_cm-1": [0, 119], "kinetic_energy_percent": {"In": 69, "S": 31}}, {"branches": 3, "range_cm-1": [129, 133], "kinetic_energy_percent": {"In": 73, "S": 27}}, {"branches": 1, "range_cm-1": [178, 180], "kinetic_energy_percent": {"In": 71, "S": 29}}, {"branches": 51, "range_cm-1": [223, 350], "kinetic_energy_percent": {"S": 83, "In": 17}}, {"branches": 3, "range_cm-1": [365, 377], "kinetic_energy_percent": {"S": 86, "In": 14}}], "zero_point_energy_meV_per_atom": 35.6, "vibrational_free_energy_meV_per_atom": {"50 K": 35, "100 K": 30, "200 K": 9, "298 K": -21, "600 K": -157, "1000 K": -396}, "vibrational_entropy_J_per_K_mol_atoms": {"50 K": 5.7, "100 K": 13.2, "200 K": 25.5, "298 K": 34.2, "600 K": 50.8, "1000 K": 63.3}, "isochoric_heat_capacity_J_per_K_mol_atoms": {"50 K": 8.1, "100 K": 14.2, "200 K": 20.6, "298 K": 22.8, "600 K": 24.4, "1000 K": 24.7}, "isochoric_specific_heat_at_298_K_J_per_g_K": 0.344, "mean_on_site_force_constant_N_per_m": {"In": 159, "S": 127}, "rms_displacement_along_one_axis_at_298_K_Å": {"In": 0.128, "S": 0.136}, "rms_displacement_along_one_axis_at_0_K_Å": {"In": 0.044, "S": 0.058}, "rms_displacement_by_axis_at_298_K_Å": {"In": {"c": 0.119, "perpendicular to c": 0.132}, "S": {"c": 0.141, "perpendicular to c": 0.134}}}, "structure": {"cell": {"a": 13.329, "c": 17.435}, "sites": [["In", "6c", 0, 0, 0.0782], ["In", "18f", -0.0034, 0.5718, 0.7475], ["In", "18f", 0.0937, 0.8954, 0.27], ["S", "6c", 0, 0, 0.3274], ["S", "9d", 0.3963, 0, 0], ["S", "9e", 0.8336, 0, 0.5], ["S", "18f", 0.0342, 0.5759, 0.3948], ["S", "18f", 0.0482, 0.1934, 0.1324]], "relaxed_in": "r²SCAN+rVV10", "starting_structure": "a guess, made by putting other elements into another crystal's structure, and relaxing or resizing it with learned potentials"}, "ground_state": {"method": "r²SCAN+rVV10", "program": "dft", "energy_above_hull_meV_per_atom": 64, "magnetic_order": "none"}, "notes_on_the_results": {"notes": ["The zone's boundary is listed only where a wave doubles the cell. The softest mode there has 77% of its kinetic energy on In and 23% on S."]}, "run_times": {"this_property": ["r²SCAN+rVV10 single point, 158 runs: from 19 s (34 atoms, 32 k-points) to 69 s (68 atoms, 16 k-points) on 16 vCPUs (AMD EPYC), summing to 2.1 h.", "r²SCAN DFPT permittivity and Born charges with their ground state (34 atoms, 3×3×3 k-mesh, further k-points of its own for the field's response): 52 s on 16 vCPUs (AMD EPYC).", "phonopy, phonon spectrum and thermal properties from given force constants (34 atoms): 5 s on 4 vCPUs (AMD EPYC).", "phonopy, phonon density of states from given force constants (34 atoms): 2 s on 4 vCPUs (AMD EPYC).", "phonopy, phonon dispersion from given force constants (34 atoms): 2 s on 4 vCPUs (AMD EPYC).", "Together these used 33 vCPU-hours."]}}